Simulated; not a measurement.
{"formula": "Co2PtS4", "space_group": "Fd-3m", "property": "orbital make-up of the electronic states", "method": {"name": "r²SCAN, with Löwdin's projections of the states", "program": "our DFT code", "known_error": "In our tests on 61 crystals, our DFT code and VASP agreed within 0.05 eV on a centre and 1 point on a share nine times in ten, but another choice of orbitals often changes a share by 10 to 60% of itself, and typically moves a centre by 0.1 eV, or by 0.3 for an early metal's d and 0.7 for a metal's p."}, "notes": ["Our DFT code projects the states on free atoms' orbitals, made orthogonal by Löwdin's method, and our own script averages over energy, so counts and shares are approximate.", "A shell's centre is the mean energy of the middle 80% of its filled states, over all its element's atoms, and its marks are the means around their 10% and 90% points. Its count includes its share of the bonds, so a formally empty shell has one too.", "Energies are from the Fermi level, and states are counted down to −12 eV, or −17 for S 3p. A shell may have gaps between its marks, so its centre is a mean and needn't be a level. Weight in a distant band can pull a mark far out, and the centre too.", "Densities of states are of both spins, and are converged to about 5%, except beside narrow peaks and in dips. Those at the Fermi level are averaged over about 0.1 eV, so beside a steep edge they take in its tail.", "The rest of the states lies in shells that aren't named, such as most elements' outer s, or in no orbital, as between the atoms. Most metals' empty p shells aren't projected on, so their neighbours' counts and shares take in part of that weight.", "These states are calculated without spin–orbit coupling, which would split Pt 5d."], "values": {"filled_shells": {"Co 3d": {"electrons_per_atom": 7.7, "centre_eV": -2.0, "lower_mark_eV": -4.8, "upper_mark_eV": -0.8}, "Pt 5d": {"electrons_per_atom": 8.6, "centre_eV": -3.52, "lower_mark_eV": -6.2, "upper_mark_eV": -1.0}, "S 3p": {"electrons_per_atom": 4.4, "centre_eV": -4.63, "lower_mark_eV": -7.1, "upper_mark_eV": -1.4}}, "states_at_the_fermi_level_per_eV_per_atom": 0.45, "mean_states_per_eV_per_atom_in_ranges_from_the_fermi_level": {"−1.5 to 0 eV": 1.09, "−0.3 to 0 eV": 0.52, "0 to 0.3 eV": 0.44, "0 to 1.5 eV": 0.32}, "shares_at_the_fermi_level_percent": {"S 3p": 38, "Co 3d": 34, "Pt 5d": 20, "the rest": 7}, "states_at_the_fermi_level_per_eV_per_atom_of_its_element": {"Co 3d": 0.55, "Pt 5d": 0.63, "S 3p": 0.31}}, "structure": {"origin_choice": 2, "cell": {"a": 9.507}, "sites": [["Co", "16c", 0, 0, 0], ["Pt", "8b", 0.375, 0.375, 0.375], ["S", "32e", 0.2356, 0.2356, 0.2356]], "relaxed_in": "r²SCAN", "starting_structure": "a guess, made by putting other elements into another crystal's structure, and relaxing or resizing it with learned potentials"}, "ground_state": {"method": "r²SCAN", "program": "our DFT code", "energy_above_hull_meV_per_atom": 73, "magnetic_order": "none"}, "notes_on_the_results": {"notes": ["Within 1.5 eV of the Fermi level the density of states, per eV and atom and averaged over about 0.1 eV, is highest (2.94) at −1.35 eV. It stays above half of that from −1.48 to −1.23 eV. Within 1.5 eV of the Fermi level it is lowest (0.11) at +1.00 eV."]}, "run_times": {"this_property": ["Our DFT code, r²SCAN single point with density of states (14 atoms, 7×7×7 k-mesh, 12×12×12 k-mesh for the density of states): 12 s on 16 vCPUs (AMD EPYC)."]}}